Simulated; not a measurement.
{"title": "O dissolved in Pt, between its sites and at its vacancies", "series": ["Light impurities in Pt, at vacancies", "Light impurities in Pt, between the sites", "O in elemental metals, at vacancies", "O in elemental metals, between the sites"], "method": "Plane-wave PAW DFT in VASP 6.6.1, in a neutral periodic cell of the ideal crystal, of fixed size, with no spin–orbit coupling. The supercells have no spin, though PBEsol tested the guest's main structures for a moment. The learned potentials PET-OMat-S 1.0 and PET-MAD-S 1.6 proposed structures and shaped the optimiser's steps, and give none of the values. r²SCAN relaxed them with quicker settings: a coarse 2×2×2 k-mesh, a smearing of 0.2 eV, a cutoff of 400 eV, and softer PAW datasets, some with fewer semicore shells. Those also gave the guest's force constants, by central differences with the host held still. Its final energies are single points at 500 eV, with the recommended or harder datasets, on a 5×5×5 mesh in the coarse mesh's density (Harris's energy), extrapolated from a smearing of 0.1 eV to none. For those each structure was given any symmetry that it had within 0.1 Å, and stretched to those datasets' lattice, which was relaxed at 800 eV. r²SCAN+rVV10, PBEsol and RPBE gave single points at those structures on the coarse mesh, stretched to each one's own lattice (for r²SCAN+rVV10 only to first order, by the pressure), and take r²SCAN's correction for the mesh and its force constants. Each relaxed its own gases and elements.", "search": "Each potential relaxed the guest from starts all over the crystal and within 2.8 Å of each vacancy, and shook the lowest forms. r²SCAN screened the unlike low ones by single points, and relaxed the likeliest. A lower form can be missed, and the guest meets no other defect or guest. Twenty random cases were searched again, harder and from another seed but with the same potentials. They gave no lower interstitial, and one trap that was 0.04 eV lower. ", "definitions": "A solution energy is that of putting one guest atom in the crystal, in the lowest form found, and is positive where that costs energy. It's static unless it has the zero-point energies, of the guest and the gas alone. At a vacancy the guest may take the empty site or lie beside it, and the removed atom joins the host. A binding energy is that gained when an interstitial guest meets a vacancy that is already there. A solubility is the guests per host atom in equilibrium with 1 bar of each named gas, for an ideal gas and guests that don't meet. Above about −2 it only says how far the guest's activity must fall for the solution to be dilute, and any compound that the guest forms with the host would cap it. Values at a temperature count the guest's own harmonic vibrations and its equivalent places, but not the host's vibrations, expansion, melting or changes of phase, which can be worth a decade or two. A relaxation volume is the defect's swelling of the crystal at a fixed shape: the rise in the cell's pressure times its volume, over the bulk modulus for an even scaling of the perfect crystal. A free crystal's can differ much where the crystal is anisotropic or its atoms shift under pressure, and a small one even in sign. The strain energy is roughly what the even swelling would release, and hasn't been taken off.", "known_errors": "The main method was set against measurements of B, C, N or O in metals, few of which are the metals of chips: 4 heats of solution were off by 35% on average (0.32 eV, at worst 0.76, and 1 too high), and their changes between hosts by 29%, with the right sign in 3 of the 3 large ones; 3 heats of solution under −2 eV were off by 3% on average (0.18 eV, at worst 0.25, and 2 too high), and their changes between hosts by 15%, with the right sign in 2 of the 2 large ones; 3 solubilities were off by 1.6 decades on average (at worst 1.6, and 1 too high). That missed our marks for the heats of solution. Any other quantity here is unchecked. In tests, a still finer mesh moved solution and binding energies by up to 0.07 eV (6%) in eight cases, harder datasets at 600 eV by up to 0.04 eV (1%) in six, and a self-consistent density moved five solution energies by up to 0.03 eV (1%). Seventeen metals' vacancies were within 3% of a second program's. The fine mesh's own correction can be 0.6 eV (20 to 60%), so the other methods, which borrow it, aren't wholly independent. The cell's size wasn't tested. Relaxation volumes come from the coarse mesh, and were up to 12% off for five interstitials, and probably about 20% for copper's vacancy, though one doubtful test gave 50%.", "doubts": ["In tests with spin in another program, r²SCAN gave this crystal moments, alone or around a vacancy, which are probably an error of that functional. These runs leave them out."], "host": {"name": "Pt", "structure": "face-centred cubic", "space_group": "Fm-3m (225)", "r²SCAN lattice constants, Å": [3.944, 3.944, 3.944], "r²SCAN bulk modulus, under a uniform stretch with no relaxation, GPa": 271, "supercell": "108 sites, about 12 Å or more from their images"}, "forms": {"as an interstitial": {"solution energy, eV": {"from O₂ gas": {"static": {"r²SCAN": 1.46, "r²SCAN+rVV10": 1.44, "PBEsol": 1.66, "RPBE": 1.79}, "with zero-point energies": {"r²SCAN": 1.5, "r²SCAN+rVV10": 1.48, "PBEsol": 1.71, "RPBE": 1.84}}, "from H₂O, leaving H₂": {"static": {"r²SCAN": 3.94, "r²SCAN+rVV10": 3.92, "PBEsol": 4.3, "RPBE": 4.15}, "with zero-point energies": {"r²SCAN": 3.74, "r²SCAN+rVV10": 3.72, "PBEsol": 4.09, "RPBE": 3.96}}}, "agreement": "r²SCAN, r²SCAN+rVV10, PBEsol and RPBE put the static solution energy from O₂ gas from 1.44 to 1.79 eV, a spread of 24% of r²SCAN's value.", "log₁₀ of the solubility in this form": {"under O₂": {"100 °C": {"r²SCAN": -24.6, "r²SCAN+rVV10": -24.3, "PBEsol": -27.3, "RPBE": -29.1}, "400 °C": {"r²SCAN": -15.7, "r²SCAN+rVV10": -15.5, "PBEsol": -17.2, "RPBE": -18.2}, "800 °C": {"r²SCAN": -11.5, "r²SCAN+rVV10": -11.4, "PBEsol": -12.4, "RPBE": -13.0}}, "under H₂O and H₂": {"100 °C": {"r²SCAN": -52.9, "r²SCAN+rVV10": -52.6, "PBEsol": -57.7, "RPBE": -55.9}, "400 °C": {"r²SCAN": -30.2, "r²SCAN+rVV10": -30.0, "PBEsol": -32.9, "RPBE": -31.9}, "800 °C": {"r²SCAN": -19.5, "r²SCAN+rVV10": -19.4, "PBEsol": -21.2, "RPBE": -20.6}}}, "r²SCAN's lowest form": {"form": "The guest lies 1.71 Å from the nearest site, which is one of Pt.", "guest's nearest atoms' distances, Å": {"Pt": [2.0, 2.0, 2.0, 2.0]}, "guest's Bader charge, e": -0.77, "guest's Bader volume, Å³": 7.4, "quanta of the guest's vibrations, meV": [65, 65, 65], "relaxation volume, Å³": 13.2, "strain energy of the fixed cell, eV": 0.09, "atoms around the guest (x y z from it, Å)": "Pt -1.15 -1.15 1.15; Pt 1.15 -1.15 -1.15; Pt -1.15 1.15 -1.15; Pt 1.15 1.15 1.15; Pt -0.98 -2.95 -0.98; Pt 0.98 -2.95 0.98; Pt -2.95 -0.98 -0.98; Pt -0.98 -0.98 -2.95; Pt 0.98 -0.98 2.95; Pt 2.95 -0.98 0.98; Pt -2.95 0.98 0.98; Pt -0.98 0.98 2.95; Pt 0.98 0.98 -2.95; Pt 2.95 0.98 -0.98; Pt -0.98 2.95 0.98; Pt 0.98 2.95 -0.98"}}, "at a vacancy": {"lone vacancy's formation energy, eV": {"r²SCAN": 0.59, "r²SCAN+rVV10": 0.74, "PBEsol": 0.83, "RPBE": 0.54}, "solution energy, with the making of the vacancy, eV": {"from O₂ gas": {"static": {"r²SCAN": 1.06, "r²SCAN+rVV10": 1.11, "PBEsol": 1.32, "RPBE": 1.35}, "with zero-point energies": {"r²SCAN": 1.09, "r²SCAN+rVV10": 1.14, "PBEsol": 1.36, "RPBE": 1.39}}, "from H₂O, leaving H₂": {"static": {"r²SCAN": 3.54, "r²SCAN+rVV10": 3.59, "PBEsol": 3.96, "RPBE": 3.72}, "with zero-point energies": {"r²SCAN": 3.33, "r²SCAN+rVV10": 3.38, "PBEsol": 3.75, "RPBE": 3.51}}}, "binding energy, eV": {"static": {"r²SCAN": 0.99, "r²SCAN+rVV10": 1.07, "PBEsol": 1.17, "RPBE": 0.97}, "with zero-point energies": {"r²SCAN": 1.0, "r²SCAN+rVV10": 1.08, "PBEsol": 1.18, "RPBE": 0.98}}, "agreement": "r²SCAN, r²SCAN+rVV10, PBEsol and RPBE put the static binding energy from 0.97 to 1.17 eV, a spread of 20% of r²SCAN's value.", "log₁₀ of the vacancies per host atom that would trap half of the guests": {"100 °C": {"r²SCAN": -14.1, "r²SCAN+rVV10": -15.2, "PBEsol": -16.6, "RPBE": -13.9}, "400 °C": {"r²SCAN": -8.2, "r²SCAN+rVV10": -8.8, "PBEsol": -9.5, "RPBE": -8.0}, "800 °C": {"r²SCAN": -5.4, "r²SCAN+rVV10": -5.8, "PBEsol": -6.3, "RPBE": -5.3}}, "log₁₀ of the solubility in this form, with vacancies in equilibrium": {"under O₂": {"100 °C": {"r²SCAN": -18.4, "r²SCAN+rVV10": -19.1, "PBEsol": -22.0, "RPBE": -22.4}, "400 °C": {"r²SCAN": -11.9, "r²SCAN+rVV10": -12.3, "PBEsol": -13.9, "RPBE": -14.1}, "800 °C": {"r²SCAN": -8.8, "r²SCAN+rVV10": -9.1, "PBEsol": -10.1, "RPBE": -10.2}}, "under H₂O and H₂": {"100 °C": {"r²SCAN": -46.7, "r²SCAN+rVV10": -47.3, "PBEsol": -52.3, "RPBE": -49.2}, "400 °C": {"r²SCAN": -26.4, "r²SCAN+rVV10": -26.8, "PBEsol": -29.6, "RPBE": -27.8}, "800 °C": {"r²SCAN": -16.9, "r²SCAN+rVV10": -17.1, "PBEsol": -18.8, "RPBE": -17.8}}}, "in r²SCAN": {"form": "The guest lies 1.34 Å from the nearest site, which is one of Pt. Site with no atom of its own within 0.7 Å: Pt (1.3 Å from the guest).", "guest's nearest atoms' distances, Å": {"Pt": [1.99, 1.99, 1.99]}, "guest's Bader charge, e": -0.71, "guest's Bader volume, Å³": 9.2, "quanta of the guest's vibrations, meV": [48, 63, 63], "relaxation volume, Å³": 1.2, "strain energy of the fixed cell, eV": 0.0, "atoms around the guest (x y z from it, Å)": "Pt -1.25 -0.91 1.25; Pt 0.91 1.25 1.25; Pt -1.25 1.25 -0.91; Pt 2.74 -0.77 1.20; Pt -1.20 -0.77 -2.74; Pt 0.77 1.20 -2.74; Pt 2.74 1.20 -0.77; Pt 0.77 -2.74 1.20; Pt -1.20 -2.74 -0.77; Pt 0.78 -0.78 3.17; Pt -3.17 -0.78 -0.78; Pt 0.78 3.17 -0.78"}}}, "run_times": ["a perfect crystal, relaxed in r²SCAN in VASP, 3 runs (1 atoms): 50 to 105 s each on 32 vCPUs (AMD EPYC).", "a perfect crystal, relaxed in PBEsol in VASP, 2 runs (1 atoms): 38 to 56 s each on 32 vCPUs (AMD EPYC).", "a perfect crystal, relaxed in RPBE in VASP, 2 runs (1 atoms): 44 to 72 s each on 32 vCPUs (AMD EPYC).", "a perfect crystal, relaxed in r²SCAN+rVV10 in VASP, 2 runs (1 atoms): 81 to 87 s each on 32 vCPUs (AMD EPYC).", "a reference gas, relaxed in r²SCAN in VASP, with its vibrations, 3 runs (2 to 3 atoms): 197 to 478 s each on 16 vCPUs (AMD EPYC).", "a reference gas, relaxed in PBEsol in VASP, with its vibrations, 3 runs (2 to 3 atoms): 195 to 297 s each on 16 vCPUs (AMD EPYC, Intel Xeon).", "a reference gas, relaxed in RPBE in VASP, with its vibrations, 3 runs (2 to 3 atoms): 90 to 297 s each on 16 vCPUs (AMD EPYC, Intel Xeon).", "a reference gas, relaxed in r²SCAN+rVV10 in VASP, with its vibrations, 3 runs (2 to 3 atoms): 550 to 1,077 s each on 16 vCPUs (AMD EPYC).", "single points in r²SCAN and r²SCAN+rVV10 in VASP, with Bader charges by critic2, and r²SCAN's levels on the fine mesh, 5 runs (107 to 109 atoms): 2,038 to 6,070 s each on 32 vCPUs (AMD EPYC, Intel Xeon).", "a PBEsol single point in VASP, on the coarse mesh, 5 runs (107 to 109 atoms): 785 to 1,082 s each on 16 vCPUs (AMD EPYC, Intel Xeon).", "a RPBE single point in VASP, on the coarse mesh, 5 runs (107 to 109 atoms): 695 to 1,196 s each on 16 vCPUs (AMD EPYC, Intel Xeon).", "a search for forms and paths with the learned potential PET-OMat-S 1.0, which only proposes structures (109 atoms): 636 s on 8 vCPUs (AMD EPYC).", "a search for forms and paths with the learned potential PET-MAD-S 1.6, which only proposes structures (109 atoms): 1,981 s on 8 vCPUs (AMD EPYC).", "the choice of the next runs, with any further paths from the learned potential PET-OMat-S 1.0, 4 runs: 2 s each on 4 vCPUs (AMD EPYC).", "a r²SCAN single point in VASP, to screen a proposed structure, 11 runs (107 to 109 atoms): 767 to 2,318 s each on 16 vCPUs (AMD EPYC, Intel Xeon).", "a r²SCAN relaxation in VASP, with the guest's force constants, 2 runs (108 to 109 atoms): 2,456 to 2,651 s each on 32 vCPUs (Intel Xeon).", "a r²SCAN search for a saddle in VASP, with the guest's force constants and a descent to its ends (109 atoms): 3,407 s on 32 vCPUs (Intel Xeon).", "PBEsol single points in VASP, with and without spin, 3 runs (108 to 109 atoms): 1,787 to 2,270 s each on 16 vCPUs (AMD EPYC).", "a search for single sites' forms with the learned potential PET-MAD-S 1.6, which only proposes structures (107 atoms): 310 s on 4 vCPUs (AMD EPYC).", "a search for single sites' forms with the learned potential PET-OMat-S 1.0, which only proposes structures (107 atoms): 157 s on 4 vCPUs (AMD EPYC).", "a r²SCAN relaxation in VASP (107 atoms): 834 s on 32 vCPUs (Intel Xeon).", "a search for the guest's forms at a vacancy with the learned potential PET-OMat-S 1.0, which only proposes structures (108 atoms): 164 s on 8 vCPUs (AMD EPYC).", "a search for the guest's forms at a vacancy with the learned potential PET-MAD-S 1.6, which only proposes structures (108 atoms): 301 s on 8 vCPUs (AMD EPYC)."]}